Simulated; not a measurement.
{"material": "P2/c MgWO₄(010) on P6₃/mmc InSe(0001)", "family": "junctions of semiconductors and insulators", "design": {"substrate": "InSe", "film": "MgWO4", "fit": 1}, "method": "One abrupt interface between two stoichiometric slabs in vacuum, at 0 K, with the film strained to the substrate. Indices are on the axes of each space group's standard setting. Each crystal was relaxed beforehand in r²SCAN+rVV10 in VASP. The learned potential PET-MAD ranked its faces and endings, and with D3 chose the arrangement, and but for magnetic metals and some other magnets set the film's thinning and inner displacements and each slab's far face, which DFT holds as they are. r²SCAN+rVV10 in our DFT code (PAW, 480 eV, dipole correction) relaxed up to 6 Å on each side of the interface, and the same atoms of each slab alone, for up to three pairs of endings. The values are those of the pair with the highest work of separation less the cost of its two cuts, which is the potential's less what the bare slabs gain in DFT. Band edges are those of the unstrained bulk crystals in HSE06, plus any spin–orbit shift from r²SCAN in VASP, lined up by the atoms' potentials in each slab's middle, and followed to the interface along any field there.", "check_against_measurements": {"summary": "The valence offsets were compared with published measurements on 103 pairs, whatever face was measured, and the conduction offsets on 40, many of them derived from measured gaps. They were 0.91 and 0.93 eV off (root mean square). Half of the valence offsets were within 0.38 eV, but 19 missed by over 1 eV, and the worst by 3.9 eV. Sorted afterwards, those with a face that is said to be made neutral by a partly filled plane, or with a warning of a field, did no better than predicting no change, and those with a gap of over 6 eV were about 1.2 eV off. The work and the dipole are unchecked. About a fifth of the library was added after this comparison: most of its magnets, ordered alloys and semimetals, every crystal of over 24 atoms, and those with Pr, Nd or a noble gas.", "properties": {"valence offset": {"bar": "missed, with a mean error in a change of 0.92 eV, against a bar of 0.35 and 1.76 for predicting no change", "least_change_taken_as_resolved": "0.95 eV"}, "conduction offset": {"bar": "missed, with a mean error in a change of 0.70 eV, against a bar of 0.35 and 1.42 for predicting no change", "least_change_taken_as_resolved": "0.95 eV"}}}, "warnings": ["Nothing tests how far the two crystals would react in time, or whether this interface could be grown. Other faces, endings or oxygen contents can give very different values."], "substrate": {"formula": "InSe", "space_group": "P6_3/mmc", "lattice_lengths_A": [4.026, 4.026, 16.911], "face": "(0001)", "cells_in_the_ending": 1, "outer_planes_before_relaxing": "Se, In at 1.3 Å", "on_the_relaxed_bare_face": "each element's outermost atom lies at a depth of 0.0 Å for Se and 1.3 Å for In", "hse06_gap_eV": 1.12, "r2scan_rvv10_gap_without_spin_orbit_coupling_eV": 0.81, "spin_orbit_coupling_included": true, "bare_ionisation_energy_eV": 5.69, "bare_electron_affinity_eV": 4.57}, "film": {"formula": "MgWO4", "space_group": "P2/c", "lattice_lengths_A": [4.658, 5.651, 4.908], "face": "(010)", "cells_in_the_ending": 1, "outer_planes_before_relaxing": "MgO₂, W at 1.1 Å, O₂ at 1.5 Å, O₂ at 2.7 Å", "on_the_relaxed_bare_face": "each element's outermost atom lies at a depth of 0.0 Å for O, 0.6 Å for Mg and 1.0 Å for W", "note": "The lattice lengths are the unstrained crystal's, and the bare levels the strained film's.", "hse06_gap_eV": 4.81, "r2scan_rvv10_gap_without_spin_orbit_coupling_eV": 3.78, "spin_orbit_coupling_included": true, "bare_ionisation_energy_eV": 8.31, "bare_electron_affinity_eV": 3.49}, "fit": "3 cells of MgWO₄(010) on 5 of InSe(0001), with [10-1] along [1-100], in 70.2 Å² and 204 atoms; the film is strained by +4.3% and −1.9% in the plane and −0.8% along its normal", "values": {"valence_offset_eV": -2.66, "conduction_offset_eV": 1.04, "work_of_separation_J_per_m2": 0.28, "shortest_distance_across_A": 3.17, "interface_dipole_eV": -0.04, "alignment": "straddling (type I), with the lower conduction edge in InSe and the higher valence edge in InSe"}, "standard_errors": {}, "definitions": {"valence_offset_eV": "The film's valence edge less the substrate's.", "conduction_offset_eV": "The film's conduction edge less the substrate's.", "work_of_separation_J_per_m2": "The energy to part the interface into two relaxed slabs, with the film still strained.", "shortest_distance_across_A": "The shortest distance between an atom of the substrate and one of the film.", "interface_dipole_eV": "How far joining raises the film's levels against the substrate's, from where a common vacuum level puts them."}, "search": ["the learned potential PET-MAD, with D3's dispersion, relaxed 32 placings, and has a work of separation of 0.27 J/m² for this one", "InSe ends, before relaxing and in one cell of its face, in Se, In at 1.3 Å", "MgWO₄ ends, before relaxing and in one cell of its face, in MgO₂, W at 1.1 Å, O₂ at 1.5 Å, O₂ at 2.7 Å"], "other_endings": [], "bonding": "shortest distance across 3.17 Å (O–Se, the film's atom first); contacts within 1.17 times their covalent radii and 0.7 Å of both atoms' shortest: none", "structure": {"cell_A": [[0.0, 6.973, 0.0], [-10.064, -3.486, 0.0], [0.0, 0.0, 60.48]], "symbols": "Se In In Se Se In In Se Se In In Se Se In In Se Se In In Se Se In In Se Se In In Se Se In In Se Se In In Se Se In In Se Se In In Se Se In In Se Se In In Se Se In In Se Se In In Se O O Mg W O O O O W Mg O O O O Mg W O O O O W Mg O O O O Mg W O O O O W Mg O O O O Mg W O O O O W Mg O O O O Mg W O O O O W Mg O O O O Mg W O O O O W Mg O O O O Mg W O O O O W Mg O O O O Mg W O O O O W Mg O O O O Mg W O O O O W Mg O O O O Mg W O O O O W Mg O O O O Mg W O O O O W Mg O O O O Mg W O O O O W Mg O O", "substrate_atoms": 60, "positions_from_the_learned_potential_A": [[-8.04, 2.33, 7.21], [-6.03, 1.17, 8.48], [-6.04, 1.16, 11.28], [-8.05, 2.32, 12.55], [-6.04, 1.16, 15.68], [-8.05, 2.32, 16.94], [-8.05, 2.32, 19.74], [-6.04, 1.16, 21.0], [-8.05, 2.32, 24.13], [-6.04, 1.17, 25.39], [-6.06, 1.16, 28.17], [-8.05, 2.33, 29.45], [-4.02, 2.33, 7.21], [-2.01, 1.17, 8.48], [-2.01, 1.16, 11.28], [-4.03, 2.32, 12.55], [-2.01, 1.16, 15.68], [-4.03, 2.32, 16.94], [-4.03, 2.32, 19.74], [-2.01, 1.16, 21.0], [-4.03, 2.32, 24.13], [-2.01, 1.16, 25.41], [-2.03, 1.14, 28.22], [-4.06, 2.29, 29.45], [-6.03, -1.16, 7.21], [-4.02, 4.66, 8.48], [-4.03, 4.65, 11.28], [-6.04, -1.16, 12.55], [-4.03, 4.65, 15.68], [-6.04, -1.16, 16.94], [-6.04, -1.16, 19.74], [-4.03, 4.65, 21.0], [-6.04, -1.16, 24.13], [-4.02, 4.65, 25.41], [-4.03, 4.62, 28.21], [-6.05, -1.16, 29.4], [-10.06, -1.16, 7.21], [-8.05, -2.32, 8.48], [-8.05, -2.32, 11.28], [0.0, 2.32, 12.55], [-8.05, -2.32, 15.68], [0.0, 2.32, 16.94], [0.0, 2.32, 19.74], [-8.05, -2.32, 21.0], [0.0, 2.32, 24.13], [-8.05, -2.32, 25.39], [-8.07, -2.34, 28.17], [-0.02, 2.32, 29.45], [-2.01, 5.82, 7.21], [-10.06, 1.17, 8.48], [0.0, 4.65, 11.28], [-2.01, 5.81, 12.55], [0.0, 4.65, 15.68], [-2.01, 5.81, 16.94], [-2.01, 5.81, 19.74], [0.0, 4.65, 21.0], [-2.01, 5.81, 24.13], [-10.06, 1.17, 25.4], [-0.0, 4.64, 28.2], [-2.01, 5.78, 29.46], [-8.11, -1.32, 53.27], [-0.9, 2.54, 53.27], [-9.54, 2.35, 52.62], [-9.54, -1.14, 52.23], [-9.83, -2.94, 51.7], [-2.54, 0.66, 51.7], [-0.86, 2.41, 50.53], [-8.16, -1.2, 50.53], [-1.15, 0.6, 50.05], [-1.15, 4.09, 49.32], [-2.52, 0.96, 48.96], [-9.84, -3.24, 48.96], [-8.17, -1.5, 47.65], [-0.83, 2.7, 47.65], [-9.54, 2.35, 47.32], [-9.54, -1.14, 46.54], [-9.88, -2.97, 46.11], [-2.49, 0.69, 46.11], [-0.81, 2.43, 44.9], [-8.2, -1.23, 44.9], [-1.15, 0.6, 44.47], [-1.15, 4.09, 43.69], [-2.51, 0.96, 43.36], [-9.85, -3.24, 43.36], [-8.17, -1.5, 42.04], [-0.83, 2.7, 42.04], [-9.54, 2.35, 41.71], [-9.54, -1.14, 40.93], [-9.88, -2.97, 40.51], [-2.49, 0.69, 40.5], [-0.81, 2.43, 39.3], [-8.2, -1.23, 39.29], [-1.15, 0.6, 38.87], [-1.15, 4.09, 38.08], [-2.51, 0.96, 37.76], [-9.85, -3.24, 37.76], [-8.16, -1.5, 36.43], [-0.85, 2.7, 36.43], [-9.53, 2.35, 36.1], [-9.54, -1.14, 35.35], [-9.84, -2.95, 34.87], [-2.52, 0.67, 34.87], [-0.85, 2.41, 33.69], [-8.14, -1.2, 33.69], [-1.14, 0.6, 33.19], [-1.15, 4.09, 32.76], [-2.56, 0.81, 32.13], [-9.79, -3.09, 32.13], [-4.76, 2.16, 53.27], [-7.61, 2.54, 53.27], [-6.19, -1.14, 52.62], [-6.19, 2.35, 52.23], [-6.47, 0.55, 51.7], [-9.25, 0.66, 51.7], [-7.56, 2.41, 50.53], [-4.8, 2.28, 50.53], [-7.86, 0.6, 50.05], [-7.86, 4.09, 49.32], [-9.23, 0.96, 48.96], [-6.48, 0.25, 48.96], [-4.82, 1.99, 47.65], [-7.54, 2.7, 47.65], [-6.18, -1.14, 47.32], [-6.18, 2.34, 46.54], [-6.52, 0.52, 46.11], [-9.2, 0.69, 46.11], [-7.52, 2.43, 44.9], [-4.84, 2.26, 44.9], [-7.86, 0.6, 44.47], [-7.86, 4.09, 43.69], [-9.22, 0.96, 43.36], [-6.5, 0.25, 43.36], [-4.82, 1.99, 42.04], [-7.54, 2.7, 42.04], [-6.18, -1.14, 41.71], [-6.18, 2.34, 40.93], [-6.52, 0.52, 40.51], [-9.2, 0.69, 40.5], [-7.52, 2.43, 39.3], [-4.84, 2.26, 39.29], [-7.86, 0.6, 38.87], [-7.86, 4.09, 38.08], [-9.22, 0.96, 37.76], [-6.5, 0.25, 37.76], [-4.8, 1.99, 36.44], [-7.56, 2.7, 36.44], [-6.18, -1.14, 36.1], [-6.18, 2.35, 35.36], [-6.48, 0.54, 34.88], [-9.24, 0.67, 34.88], [-7.57, 2.41, 33.72], [-4.79, 2.29, 33.72], [-7.85, 0.61, 33.19], [-7.86, 4.08, 32.78], [-9.28, 0.8, 32.14], [-6.43, 0.44, 32.14], [-1.4, 5.65, 53.27], [-4.26, -0.95, 53.27], [-2.83, 2.35, 52.62], [-2.83, 5.84, 52.23], [-3.12, 4.03, 51.7], [-5.9, 4.15, 51.7], [-4.21, -1.07, 50.53], [-1.45, 5.77, 50.53], [-4.5, 4.09, 50.05], [-4.5, 0.6, 49.32], [-5.88, 4.44, 48.96], [-3.13, 3.73, 48.96], [-1.46, 5.48, 47.65], [-4.19, -0.78, 47.65], [-2.83, 2.35, 47.32], [-2.83, 5.83, 46.54], [-3.17, 4.0, 46.11], [-5.84, 4.17, 46.11], [-4.17, -1.06, 44.9], [-1.49, 5.75, 44.9], [-4.5, 4.09, 44.47], [-4.5, 0.6, 43.69], [-5.86, 4.45, 43.36], [-3.14, 3.73, 43.36], [-1.46, 5.48, 42.04], [-4.19, -0.78, 42.04], [-2.83, 2.35, 41.71], [-2.83, 5.83, 40.93], [-3.17, 4.0, 40.51], [-5.84, 4.17, 40.5], [-4.17, -1.06, 39.3], [-1.49, 5.75, 39.29], [-4.5, 4.09, 38.87], [-4.5, 0.6, 38.08], [-5.86, 4.45, 37.76], [-3.14, 3.73, 37.76], [-1.45, 5.48, 36.43], [-4.2, -0.78, 36.44], [-2.83, 2.35, 36.09], [-2.82, 5.84, 35.35], [-3.13, 4.03, 34.88], [-5.88, 4.16, 34.88], [-4.22, -1.08, 33.7], [-1.44, 5.77, 33.7], [-4.5, 4.09, 33.2], [-4.49, 0.62, 32.77], [-5.93, 4.26, 32.15], [-3.08, 3.9, 32.15]], "relaxed_positions_A": [[-8.04, 2.33, 7.21], [-6.03, 1.17, 8.48], [-6.04, 1.16, 11.28], [-8.05, 2.32, 12.55], [-6.04, 1.16, 15.68], [-8.05, 2.32, 16.94], [-8.05, 2.32, 19.74], [-6.04, 1.16, 21.0], [-8.05, 2.32, 24.13], [-6.04, 1.17, 25.39], [-6.05, 1.17, 28.16], [-8.04, 2.35, 29.45], [-4.02, 2.33, 7.21], [-2.01, 1.17, 8.48], [-2.01, 1.16, 11.28], [-4.03, 2.32, 12.55], [-2.01, 1.16, 15.68], [-4.03, 2.32, 16.94], [-4.03, 2.32, 19.74], [-2.01, 1.16, 21.0], [-4.03, 2.32, 24.13], [-2.01, 1.16, 25.41], [-2.02, 1.15, 28.21], [-4.06, 2.3, 29.45], [-6.03, -1.16, 7.21], [-4.02, 4.66, 8.48], [-4.03, 4.65, 11.28], [-6.04, -1.16, 12.55], [-4.03, 4.65, 15.68], [-6.04, -1.16, 16.94], [-6.04, -1.16, 19.74], [-4.03, 4.65, 21.0], [-6.04, -1.16, 24.13], [-4.02, 4.64, 25.4], [-4.02, 4.63, 28.19], [-6.04, -1.15, 29.39], [-10.06, -1.16, 7.21], [-8.05, -2.32, 8.48], [-8.05, -2.32, 11.28], [0.0, 2.32, 12.55], [-8.05, -2.32, 15.68], [0.0, 2.32, 16.94], [0.0, 2.32, 19.74], [-8.05, -2.32, 21.0], [0.0, 2.32, 24.13], [-8.06, -2.32, 25.39], [-8.06, -2.32, 28.16], [-0.0, 2.34, 29.46], [-2.01, 5.82, 7.21], [-10.06, 1.17, 8.48], [0.0, 4.65, 11.28], [-2.01, 5.81, 12.55], [0.0, 4.65, 15.68], [-2.01, 5.81, 16.94], [-2.01, 5.81, 19.74], [0.0, 4.65, 21.0], [-2.01, 5.81, 24.13], [-10.06, 1.16, 25.4], [0.01, 4.66, 28.19], [-2.01, 5.79, 29.47], [-8.11, -1.33, 53.27], [-0.9, 2.53, 53.28], [-9.54, 2.35, 52.63], [-9.54, -1.14, 52.24], [-9.82, -2.94, 51.71], [-2.54, 0.66, 51.7], [-0.85, 2.41, 50.54], [-8.16, -1.21, 50.53], [-1.15, 0.6, 50.06], [-1.15, 4.09, 49.33], [-2.52, 0.96, 48.97], [-9.83, -3.24, 48.97], [-8.17, -1.5, 47.66], [-0.83, 2.7, 47.66], [-9.53, 2.34, 47.33], [-9.53, -1.14, 46.55], [-9.88, -2.97, 46.12], [-2.48, 0.69, 46.12], [-0.81, 2.43, 44.91], [-8.2, -1.23, 44.91], [-1.15, 0.6, 44.48], [-1.15, 4.09, 43.7], [-2.51, 0.96, 43.37], [-9.85, -3.24, 43.37], [-8.17, -1.5, 42.05], [-0.83, 2.7, 42.05], [-9.53, 2.34, 41.72], [-9.53, -1.14, 40.94], [-9.88, -2.97, 40.52], [-2.48, 0.69, 40.51], [-0.81, 2.43, 39.31], [-8.2, -1.23, 39.3], [-1.15, 0.6, 38.87], [-1.15, 4.09, 38.09], [-2.51, 0.96, 37.76], [-9.85, -3.24, 37.77], [-8.16, -1.5, 36.43], [-0.84, 2.7, 36.43], [-9.53, 2.35, 36.08], [-9.53, -1.14, 35.34], [-9.84, -2.95, 34.87], [-2.51, 0.67, 34.87], [-0.85, 2.41, 33.69], [-8.14, -1.21, 33.69], [-1.14, 0.6, 33.19], [-1.15, 4.09, 32.73], [-2.56, 0.81, 32.13], [-9.79, -3.1, 32.13], [-4.76, 2.16, 53.27], [-7.61, 2.53, 53.28], [-6.19, -1.14, 52.63], [-6.19, 2.35, 52.24], [-6.47, 0.55, 51.71], [-9.25, 0.66, 51.7], [-7.56, 2.41, 50.54], [-4.8, 2.28, 50.53], [-7.86, 0.6, 50.06], [-7.86, 4.09, 49.33], [-9.23, 0.96, 48.97], [-6.48, 0.25, 48.97], [-4.82, 1.99, 47.66], [-7.54, 2.7, 47.66], [-6.18, -1.14, 47.33], [-6.18, 2.34, 46.55], [-6.52, 0.52, 46.12], [-9.19, 0.69, 46.12], [-7.52, 2.43, 44.91], [-4.84, 2.26, 44.91], [-7.86, 0.6, 44.48], [-7.86, 4.09, 43.7], [-9.22, 0.96, 43.37], [-6.49, 0.24, 43.37], [-4.82, 1.99, 42.05], [-7.54, 2.7, 42.05], [-6.18, -1.14, 41.72], [-6.18, 2.34, 40.94], [-6.52, 0.52, 40.52], [-9.19, 0.69, 40.51], [-7.52, 2.43, 39.31], [-4.84, 2.26, 39.3], [-7.86, 0.6, 38.87], [-7.86, 4.09, 38.09], [-9.22, 0.96, 37.76], [-6.49, 0.24, 37.77], [-4.81, 1.98, 36.44], [-7.55, 2.7, 36.44], [-6.18, -1.14, 36.09], [-6.18, 2.34, 35.35], [-6.49, 0.53, 34.88], [-9.22, 0.67, 34.88], [-7.57, 2.41, 33.72], [-4.79, 2.28, 33.72], [-7.86, 0.6, 33.19], [-7.86, 4.07, 32.74], [-9.27, 0.81, 32.14], [-6.43, 0.43, 32.14], [-1.4, 5.65, 53.27], [-4.26, -0.95, 53.28], [-2.83, 2.35, 52.63], [-2.83, 5.83, 52.24], [-3.12, 4.03, 51.71], [-5.9, 4.15, 51.7], [-4.21, -1.08, 50.54], [-1.45, 5.77, 50.53], [-4.5, 4.09, 50.06], [-4.5, 0.6, 49.33], [-5.88, 4.44, 48.97], [-3.12, 3.73, 48.97], [-1.46, 5.47, 47.66], [-4.19, -0.78, 47.66], [-2.82, 2.34, 47.33], [-2.82, 5.83, 46.55], [-3.17, 4.0, 46.12], [-5.84, 4.17, 46.12], [-4.16, -1.06, 44.91], [-1.49, 5.75, 44.91], [-4.5, 4.09, 44.48], [-4.5, 0.6, 43.7], [-5.86, 4.45, 43.37], [-3.14, 3.73, 43.37], [-1.46, 5.47, 42.05], [-4.19, -0.78, 42.05], [-2.82, 2.34, 41.72], [-2.82, 5.83, 40.94], [-3.17, 4.0, 40.52], [-5.84, 4.17, 40.51], [-4.16, -1.06, 39.31], [-1.49, 5.75, 39.3], [-4.5, 4.09, 38.87], [-4.5, 0.6, 38.09], [-5.86, 4.45, 37.76], [-3.14, 3.73, 37.77], [-1.45, 5.47, 36.43], [-4.2, -0.78, 36.43], [-2.83, 2.34, 36.08], [-2.82, 5.83, 35.34], [-3.13, 4.02, 34.88], [-5.87, 4.16, 34.88], [-4.22, -1.08, 33.69], [-1.44, 5.77, 33.7], [-4.5, 4.09, 33.2], [-4.49, 0.61, 32.74], [-5.92, 4.26, 32.14], [-3.08, 3.88, 32.14]], "largest_force_eV_per_A": 0.058}, "run_times": ["structure search with the learned potential PET-MAD and D3 (204 atoms): 491 s on 16 vCPUs (AMD EPYC).", "r²SCAN+rVV10 potentials and edges of a bulk crystal in our DFT code, 2 runs (8 to 12 atoms): 5 to 8 s each on 16 vCPUs (AMD EPYC, Intel Xeon).", "HSE06 band edges of a bulk crystal in our DFT code, 2 runs (8 to 12 atoms): 13 to 14 s each on 16 vCPUs (AMD EPYC, Intel Xeon).", "r²SCAN+rVV10 relaxation of a slab in our DFT code, 3 runs (60 to 204 atoms): 73 to 818 s each on 16 vCPUs (AMD EPYC, Intel Xeon).", "r²SCAN+rVV10 single point of a slab in our DFT code, 3 runs (60 to 204 atoms): 30 to 231 s each on 16 vCPUs (AMD EPYC)."]}